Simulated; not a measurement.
{"property": "cleavage", "host": "BaSnO3", "host_structure": "cubic perovskite", "plane": "(1 1 0)", "series": ["The cleavage of cubic perovskite BaSnO3", "The cleavage of cubic perovskite crystals on (1 1 0)"], "definition": "The work of separation is the energy to part the crystal at a cut, per unit area, and so is the sum of the two new faces' energies. The rigid one moves the two sides apart with no atom relaxed, and the traction is its slope with the opening. The cut is the one with the lowest relaxed work that was found in the plane's own cell, and the lowest work also counts any wider cell that was searched. Griffith's toughness is the stress intensity at which a sharp mode-I crack on this plane releases the lowest work, by anisotropic elasticity in plane strain. It is given as a range over the directions of the crack's front. It leaves out lattice trapping and plastic flow, so a ductile metal's real toughness is far higher. The z axis is the plane's normal, so a slab's upper face is (1 1 0).", "method": "r²SCAN in VASP 6.6.1 (a patched build), on 30 atoms that are 17.5 Å thick, in a cell of 4.13 × 5.84 Å, with about 12.5 Å of vacuum once they're apart. The learned potential PET-MAD ranked 16 cuts of the plane's own cell, and searched the lowest for other forms, in 62 relaxations from shakes and bursts of heat. It searched 3 doubled cells likewise, for reconstructions and stepped cuts, in 3536 more. r²SCAN then relaxed the starts that are listed, and every value and structure here is DFT's. No atom was added or removed, and a reconstruction of a longer period would be missed. Forms in which N or O pairs as in a molecule were left out, where there was any other. Proposed forms in which a layer peels off were left out, since in a metastable crystal they begin another phase. So were clean faces on which the search's heat or hard shakes had put an atom on another element's site, or sunk one metal below another, which takes diffusion. The slab's middle, with 8 of its atoms, was held as in the crystal. The rest was relaxed on 8 k-points, and the energy is on 20 k-points, with Gaussian smearing of 0.07 eV and, where its faces differ, a dipole correction. A relaxation had that only if the slab has a gap and its two vacuum levels differ by over 1 eV. The closed cell has the same points in the plane, and its cut was opened by lengthening its third vector. All values are from plane waves to 600 eV and the PAW datasets Ba_sv_GW, Sn_d_GW and O_GW_new. Stresses were corrected for the basis's Pulay stress. Moments, parallel on each face, were tried on the atoms that lose bonds, in the rigid cut and in any low slab with a gap under 0.6 eV. A magnetic state is given if it's over 4 meV lower, so where moments are just setting in, a traction can be too high by a few per cent of the peak. PBEsol and r²SCAN+rVV10 repeated the key energies, and the traction at r²SCAN's peak, as single points on its structures, strained to their own lattices, but for r²SCAN+rVV10, which is on r²SCAN's. HSE06 repeated the relaxed work on the unstrained structures and 12 k-points, with r²SCAN's change to the finer mesh added. The other functionals had the starting moments of r²SCAN's magnetic states, and tried no others. Bader's charges are from critic2. Neighbours are listed out to 2.52 Å, or to 1.22 times the nearest one's distance if that is more, and gaps are those on the k-mesh. There is no spin–orbit coupling, zero-point motion or temperature.", "known_errors": "On the cases calculated so far, the main method missed its check against published measurements, most of them taken from abstracts or at second hand: Griffith's toughness was off by 31% (0.18 MPa√m) at the median of 37 measured planes of brittle crystals, and too low in 25, and the order was right in 92% of the pairs whose measurements differ by over 30%. The plane of lowest toughness was one that is seen to cleave most readily in 36 of 47 crystals. In a sample of planes, a finer k-mesh or a thicker slab moved the work by under 1%, but by 3% where a face reconstructs deeply. Single points in a second code, our DFT code, on the same structures gave most works within 2%, and all within about 4%. With dispersion a slab still attracts its images: twice the vacuum raised such functionals' works by up to 0.013 J/m², which is 3% of a layered crystal's. A harder search of the wider cells was then added wherever a wider form competes, except in metallic elements, but such a plane may have a still lower one. The traction is that of the cut of the lowest rigid work, and on the learned potential another cut's peak is over 10% lower in 4% of planes.", "doubts": ["Some of these results are doubtful; see the notes after them."], "rigid_work_of_separation_J_per_m2": {"r2SCAN": 4.02, "PBEsol": 3.68, "r2SCAN+rVV10": 4.45}, "relaxed_work_of_separation_J_per_m2": {"r2SCAN": 2.88, "PBEsol": 2.61, "r2SCAN+rVV10": 3.33, "HSE06": 2.62}, "relaxed_work_of_separation_in_a_wider_cell_J_per_m2": {"r2SCAN": 2.83, "PBEsol": 2.55, "r2SCAN+rVV10": 3.27, "HSE06": 2.58}, "agreement_on_the_lowest_work": "The methods span 0.72 J/m², or 26% of their mean size.", "peak_traction_GPa": {"r2SCAN": 26.1, "PBEsol": 24.1, "r2SCAN+rVV10": 27.4}, "agreement_on_the_traction": "The methods span 3.3 GPa, or 13% of their mean size.", "opening_at_the_peak_r2SCAN_ang": 0.53, "Griffith_toughness_r2SCAN_MPa_sqrt_m": [0.87, 0.87], "stiffness_along_the_normal_r2SCAN_GPa": 296, "cut": {"bonds_broken_in_the_cell": "2 Sn–O of 2.07 Å, 6 Ba–O of 2.92 Å", "outermost_atoms": "1 O on both faces", "shape": "it shares one atomic plane's atoms between the sides", "bonds_broken_per_nm2": 33.1, "rigid_work_per_broken_bond_r2SCAN_eV": 0.76}, "perfect_crystal_r2SCAN": {"space_group": "Pm-3m (221)", "conventional_cell_to_which_the_indices_refer": {"a_ang": 4.133}, "gap_eV": 1.52, "atoms": [{"element": "Ba", "neighbours_ang": "12 O at 2.922", "bader_charge_e": 1.58}, {"element": "Sn", "neighbours_ang": "6 O at 2.067", "bader_charge_e": 2.57}, {"element": "O", "neighbours_ang": "2 Sn at 2.067", "bader_charge_e": -1.38}]}, "rigid_opening_r2SCAN": {"columns": ["opening_ang", "energy_J_per_m2", "traction_GPa", "gap_eV"], "rows": ["0 | 0.0 | 0.0 | 1.52", "0.15 | 0.122 | 15.0 | 1.33", "0.3 | 0.412 | 22.7 | 1.05", "0.45 | 0.781 | 25.7 | 0.86", "0.53 | 0.988 | 26.1 | 0.79", "0.6 | 1.17 | 25.8 | 0.76", "0.8 | 1.67 | 23.8 | 0.71", "1.05 | 2.216 | 19.8 | 0.71", "1.4 | 2.812 | 14.3 | 0.65", "1.9 | 3.362 | 8.11 | 0.48", "2.6 | 3.746 | 3.43 | 0.4", "3.6 | 3.94 | 1.02 | 0.39", "apart | 4.018 | – | 0.4"]}, "starts_on_the_coarser_mesh_r2SCAN": [{"start": "the rigid cut", "work_J_per_m2": 2.88, "ended": "as the one given"}, {"start": "a shake of the best", "work_J_per_m2": 2.88}, {"start": "the potential's lowest", "cells": 2, "cut": "another, which is stepped", "work_J_per_m2": 2.83, "ended": "as the one given"}, {"start": "the potential's lowest", "cells": 2, "work_J_per_m2": 2.84}, {"start": "a shake of the best", "cells": 2, "cut": "another, which is stepped", "work_J_per_m2": 2.83}], "relaxed_slab_r2SCAN": {"slab_gap_eV": 1.26, "ionisation_energy_of_the_highest_filled_level_which_may_be_a_surface_state_eV": 6.18, "outermost_atoms_of_either_face": [{"element": "O", "depth_ang": 0.0, "moved_outwards_ang": -0.28, "moved_sideways_ang": 0.07, "neighbours_ang": "1 Sn at 1.941", "bader_charge_e": -1.27}, {"element": "Ba", "depth_ang": 0.97, "moved_outwards_ang": 0.21, "moved_sideways_ang": 0.14, "neighbours_ang": "2 O at 2.603, 1 O at 2.799, 2 O at 2.909, 1 O at 3.060, 1 O at 3.122, 2 O at 3.158", "bader_charge_e": 1.59}, {"element": "O", "depth_ang": 1.17, "moved_outwards_ang": 0.01, "moved_sideways_ang": 0.27, "neighbours_ang": "2 Sn at 2.094", "bader_charge_e": -1.35}, {"element": "Sn", "depth_ang": 1.26, "moved_outwards_ang": -0.08, "moved_sideways_ang": 0.05, "neighbours_ang": "1 O at 1.941, 1 O at 2.017, 1 O at 2.052, 2 O at 2.094", "bader_charge_e": 2.38}, {"element": "O", "depth_ang": 2.43, "moved_outwards_ang": 0.21, "moved_sideways_ang": 0.17, "neighbours_ang": "1 Sn at 2.052, 1 Sn at 2.104", "bader_charge_e": -1.35}], "structure": {"cell_ang": [[4.133, 0.0, 0.0], [0.0, 5.845, 0.0], [0.0, 0.0, 30.0]], "atoms_ang": ["Ba 0.000 5.710 7.497", "Sn -2.067 2.980 7.789", "O 0.000 2.657 7.699", "O -2.067 4.458 6.530", "O -2.067 4.230 9.372", "Ba 0.000 8.737 10.662", "Sn -2.067 5.837 10.613", "O 0.000 5.848 10.616", "O -2.067 7.141 8.962", "O -2.067 7.348 12.027", "Ba 0.000 11.690 13.556", "Sn -2.067 8.767 13.556", "O 0.000 8.767 13.556", "O -2.067 10.280 12.159", "O -2.067 10.229 15.017", "Ba 0.000 14.612 16.479", "Sn -2.067 11.690 16.479", "O 0.000 11.690 16.479", "O -2.067 13.151 15.017", "O -2.067 13.203 17.876", "Ba 0.000 17.504 19.373", "Sn -2.067 14.604 19.422", "O 0.000 14.616 19.419", "O -2.067 16.115 18.007", "O -2.067 15.909 21.073", "Ba 0.000 20.323 22.538", "Sn -2.067 17.593 22.246", "O 0.000 17.269 22.336", "O -2.067 18.842 20.663", "O -2.067 19.071 23.505"]}}, "slab_in_the_wider_cell_r2SCAN": {"cell": "5.84 × 8.27 Å", "sort": "a stepped cut, which shares the atoms otherwise between the sides", "slab_gap_eV": 1.27, "ionisation_energy_of_the_highest_filled_level_which_may_be_a_surface_state_eV": 6.35, "outermost_atoms_of_either_face": [{"element": "O", "depth_ang": 0.0, "neighbours_ang": "1 Sn at 1.942", "bader_charge_e": -1.27}, {"element": "Ba", "depth_ang": 0.99, "neighbours_ang": "2 O at 2.619, 2 O at 2.813, 2 O at 2.933, 1 O at 3.084", "bader_charge_e": 1.59}, {"element": "O", "depth_ang": 1.24, "neighbours_ang": "2 Sn at 2.075", "bader_charge_e": -1.35}, {"element": "Sn", "depth_ang": 1.26, "neighbours_ang": "1 O at 1.942, 1 O at 1.998, 2 O at 2.075, 1 O at 2.088", "bader_charge_e": 2.38}, {"element": "O", "depth_ang": 2.36, "neighbours_ang": "1 Sn at 2.088, 1 Sn at 2.169", "bader_charge_e": -1.35}], "structure": {"cell_ang": [[0.0, 5.845, 0.0], [-8.266, 0.0, 0.0], [0.0, 0.0, 30.0]], "atoms_ang": ["Ba 0.000 -5.845 7.524", "Sn -2.066 -2.741 7.797", "O 0.000 -2.923 7.775", "Ba 4.133 -5.845 7.524", "Sn 2.067 -3.105 7.797", "O 4.133 -2.923 7.775", "O -2.066 -1.267 6.533", "O -2.066 -7.456 9.445", "O 2.067 -4.235 9.445", "O 2.067 -4.578 6.533", "Ba 0.000 -8.768 10.665", "Sn -2.066 -5.835 10.618", "O 0.000 -5.845 10.608", "Ba 4.133 -8.768 10.665", "Sn 2.067 -5.856 10.618", "O 4.133 -5.845 10.608", "O -2.066 -4.517 8.895", "O -2.066 -10.148 11.992", "O 2.067 -7.387 11.992", "O 2.067 -7.173 8.895", "Ba 0.000 -11.690 13.556", "Sn -2.066 -8.768 13.556", "O 0.000 -8.768 13.556", "Ba 4.133 -11.690 13.556", "Sn 2.067 -8.768 13.556", "O 4.133 -8.768 13.556", "O -2.066 -7.208 12.203", "O -2.066 -13.151 15.017", "O 2.067 -10.229 15.017", "O 2.067 -10.327 12.203", "Ba 0.000 -14.613 16.478", "Sn -2.066 -11.690 16.478", "O 0.000 -11.690 16.478", "Ba 4.133 -14.613 16.478", "Sn 2.067 -11.690 16.478", "O 4.133 -11.690 16.478", "O -2.066 -10.229 15.017", "O -2.066 -15.976 17.831", "O 2.067 -13.250 17.831", "O 2.067 -13.151 15.017", "Ba 0.000 -17.535 19.369", "Sn -2.066 -14.602 19.416", "O 0.000 -14.613 19.426", "Ba 4.133 -17.535 19.369", "Sn 2.067 -14.623 19.416", "O 4.133 -14.613 19.426", "O -2.066 -13.071 18.042", "O -2.066 -19.130 21.139", "O 2.067 -15.941 21.139", "O 2.067 -16.155 18.042", "Ba 0.000 -20.458 22.510", "Sn -2.066 -17.353 22.237", "O 0.000 -17.535 22.259", "Ba 4.133 -20.458 22.510", "Sn 2.067 -17.717 22.237", "O 4.133 -17.535 22.259", "O -2.066 -16.223 20.589", "O -2.066 -21.725 23.501", "O 2.067 -19.191 23.501", "O 2.067 -18.847 20.589"]}}, "notes_on_the_results": {"doubts": ["The wider slab's relaxation reaches its held middle, whose bonds changed by up to 3.5% and whose forces reach 0.5 eV/Å. So a thicker slab may give a lower work."]}, "run_times": ["r²SCAN relaxation of the crystal, in VASP (5 atoms): 155 s on 16 vCPUs (Intel Xeon).", "a search of cuts and their faces on the learned potential PET-MAD (30 atoms): 171 s on 16 vCPUs (AMD EPYC).", "r²SCAN relaxation of a slab, in VASP (30 atoms): 4,450 s on 16 vCPUs (AMD EPYC).", "r²SCAN relaxation of a slab, from a shake, in VASP (30 atoms): 1,702 s on 16 vCPUs (AMD EPYC).", "r²SCAN single point of the closed cell, in VASP, 2 runs (30 atoms): 374 to 431 s each on 16 vCPUs (AMD EPYC).", "r²SCAN single point of a slab, in VASP, 3 runs (30 atoms): 583 to 3,640 s each on 16 vCPUs (AMD EPYC).", "r²SCAN single point of a partly opened cut, in VASP, 11 runs (30 atoms): 321 to 822 s each on 16 vCPUs (AMD EPYC, Intel Xeon).", "PBEsol relaxation of the crystal, in VASP (5 atoms): 21 s on 16 vCPUs (AMD EPYC).", "PBEsol single point of the closed cell, in VASP (30 atoms): 331 s on 16 vCPUs (AMD EPYC).", "PBEsol single point of a slab, in VASP, 2 runs (30 atoms): 530 to 623 s each on 16 vCPUs (AMD EPYC).", "PBEsol single point of a partly opened cut, in VASP (30 atoms): 307 s on 16 vCPUs (AMD EPYC).", "r²SCAN+rVV10 single point of the closed cell, in VASP (30 atoms): 232 s on 16 vCPUs (Intel Xeon).", "r²SCAN+rVV10 single point of a slab, in VASP, 2 runs (30 atoms): 1,017 to 1,319 s each on 16 vCPUs (AMD EPYC).", "r²SCAN+rVV10 single point of a partly opened cut, in VASP (30 atoms): 496 s on 16 vCPUs (AMD EPYC).", "HSE06 single point of the closed cell, in VASP (30 atoms): 8,106 s on 32 vCPUs (AMD EPYC).", "HSE06 single point of a slab, in VASP, 3 runs (30 to 60 atoms): 9,821 to 27,753 s each on 32 vCPUs (AMD EPYC).", "a search of faces in a wider cell on the learned potential PET-MAD, 6 runs (60 atoms): 1,802 to 6,163 s each on 16 vCPUs (AMD EPYC, Intel Xeon).", "r²SCAN relaxation of a slab, in VASP, 4 runs (60 atoms): 929 to 5,858 s each on 32 vCPUs (AMD EPYC).", "r²SCAN relaxation of a slab, from a shake, in VASP (60 atoms): 6,237 s on 32 vCPUs (Intel Xeon).", "r²SCAN single point of a slab, in VASP, 4 runs (60 atoms): 2,002 to 5,190 s each on 32 vCPUs (AMD EPYC, Intel Xeon).", "PBEsol single point of a slab, in VASP, 2 runs (60 atoms): 1,715 to 2,039 s each on 32 vCPUs (AMD EPYC).", "r²SCAN+rVV10 single point of a slab, in VASP, 2 runs (60 atoms): 1,949 to 2,615 s each on 32 vCPUs (AMD EPYC, Intel Xeon).", "r²SCAN phonons and stiffness of the unstrained crystal, in VASP (20 atoms): 426 s on 32 vCPUs (AMD EPYC)."]}